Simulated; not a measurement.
{"series": "Pairs of C on a site of Si with a defect on a site of Si in 3C-SiC, at the charge +1", "what_changes": "the partner", "about": "These values are gathered from the members' own records, and the series may have further members that aren't given here. A pair of members is compared in the methods that have both. The methods disagree on it if two put it in opposite orders, each by more than any stated margin, and it's otherwise too close to tell if one is within that margin. Signs are counted likewise. A percentage is null where the mean size is within the margin. Agreement between methods doesn't show that they're right.", "quantities": [{"quantity": "the relaxation volume with the Fermi level tied to the conduction band's edge, in Å³", "methods_and_checks": ["Plane-wave PAW DFT, from supercells' stresses, with each method on its own lattice. Against measurements, and as a share of their mean size, HSE06 missed the volumes of 12 dopants in Si, Ge, GaAs and diamond by 20% on average, the pressure shifts of 16 levels in Si, Ge, GaAs and InP by 19%, and the traceless dipoles of 6 defects in Si and diamond by 26%, with every clear sign right. Most of those levels' shifts are largely the band's own. No other host was checked, and so no oxide or nitride."], "members": [{"member": "Al on a site of Si", "HSE06": -3.2, "DD-r²SCAN": -3.0, "r²SCAN": -3.3}, {"member": "B on a site of Si", "HSE06": -13.3, "DD-r²SCAN": -12.7, "r²SCAN": -13.1}, {"member": "C on a site of Si", "HSE06": -16.3, "DD-r²SCAN": -15.8, "r²SCAN": -15.9}], "agreement": {"margin": 0.7, "all methods": {"on_each_member's_sign": {"agree": 3, "disagree": 0}, "on_each_pair's_order": {"agree": 3, "disagree": 0}}, "DD-r²SCAN against HSE06": {"on_each_member's_sign": {"agree": 3, "disagree": 0}, "on_each_pair's_order": {"agree": 3, "disagree": 0}, "mean_difference": 0.433, "mean_absolute_difference_as_percent_of_the_mean_size": 4.0, "mean_absolute_difference_in_changes_between_members_as_percent_of_their_mean_size": 3.1}, "r²SCAN against HSE06": {"on_each_member's_sign": {"agree": 3, "disagree": 0}, "on_each_pair's_order": {"agree": 3, "disagree": 0}, "mean_difference": 0.167, "mean_absolute_difference_as_percent_of_the_mean_size": 2.1, "mean_absolute_difference_in_changes_between_members_as_percent_of_their_mean_size": 3.8}}}]}